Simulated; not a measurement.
{"film": "amorphous In–Mg–Zn oxide (In:Mg:Zn = 3:1:2)", "defect": "an oxygen vacancy", "series": "Oxygen vacancies in amorphous In–Mg–Zn oxide (In:Mg:Zn = 3:1:2), from site to site", "method": "Plane-wave PAW DFT in our DFT code, at the one k-point (¼, ¼, ¼) and at the film's own fixed lattice. r²SCAN found the structures, with the middle of a smooth cutoff at 330 eV in the searches and then at 540 eV. HSE06, DD-PBE0 and HISS are single points at those structures, at 510 eV. DD-PBE0 has 1/ε∞ = 0.265 of exact exchange, by the film's calculated ε∞, and HISS is a double range-separated hybrid. An even number of electrons was relaxed without spin, and then tested for a lower magnetic state in r²SCAN, but in the hybrids only at saddles with a narrow gap. \"HSE06, relaxed\" is no single point, but has each structure converged again in HSE06. At each charge DFT relaxed starting structures about the site, and for a full shell that stayed there a learned potential proposed more. The lowest form at the site was taken, which needn't be the lowest in the cell. Where hops were searched, it then settled, step by step, into any lower minimum that it reaches with its electrons kept, either over less than 0.2 eV or, if that minimum is no hop away, by a way no higher than its lowest hop. Values are for the settled form unless they say otherwise. A vacancy lies at that O site of the perfect film which is left over when all O are matched to those by the least movement, so it can move while trapped electrons stay on some of the same metals. An ionised one often settles at another site, and its main level then includes that move. Annealing, which wasn't done, would let an ionised one find lower sites and the glass close up further about it, and so raise its levels. Where no other start held two electrons, some moved metals or an O by 1 to 3 Å to make room for them, and how fast such a form arises is unknown. A hop moves an O or H by over 1.5 Å to another site, or changes what an H is bonded to. It keeps any trapped electrons at every minimum and saddle on its way, and in r²SCAN has a barrier back of at least 0.15 eV. Its barrier is r²SCAN's highest saddle over the start, with no zero-point energy or correction for images. Where it has several, those within 0.1 eV of that one were tested too, and some lower ones, as where its prefactor is large. Its rate adds the waiting time over any of them that lengthens the wait by a quarter or more in some method. An untested one may still be the slowest. A rate is along that one way, and counts no time in any minimum but the start. A hop's end may fall further. A single hop may be undone, so these aren't the activation energies of diffusion. Climbing-image nudged elastic bands (NEBs) ran towards the likeliest neighbouring minima. A saddle was sought at each hump, and any that converged was relaxed down both sides, until saddles, or NEBs with no hump, joined the two ends, or a few rounds had run. The lowest hops found are given, with each sort of end in turn. Rates are from harmonic transition-state theory with quantum modes and no thermal expansion, times Skodje and Truhlar's tunnelling factor for a parabolic barrier. A prefactor is one saddle's rate divided by exp(−barrier/kT), so it includes the zero-point energy, which the barrier leaves out. Every method's rate has r²SCAN's prefactor, in which any other mode within 15 cm⁻¹ of zero counts as 15. The modes are the whole cell's, at the lower cutoff. Structures and charges are r²SCAN's. A metal counts as bonded to O and to H within 2.65 and 2.45 Å for In, 2.65 and 2.45 Å for Mg and 2.5 and 2.25 Å for Zn. A bond to O is broken or made if it passes that by 0.15 Å on both sides. Coordinates are in Å from the O, the vacant site, the H or the middle of two H.", "film's_making": "The film is modelled by 6 cubic and periodic cells of 162 atoms, with no surface and no hydrogen of their own. They're fully oxidised (In at +3, Mg at +2, Zn at +2), so no cation dopes them, and they have no carriers. A learned potential cooled each from a melt, at 30 K/ps from 1,900 to 700 K, at no pressure. Its cations began mixed at random, and cells so small can't show whether they would separate. 1 more of this film's cells was dropped for beginning to crystallise. r²SCAN relaxed the cells to zero pressure, though a cube keeps a shear stress, mostly of 1 to 2 GPa, and aged them: it put a vacancy (neutral, and +2) or a proton at each O, or a hydride beside each metal atom, relaxed, undid that and relaxed again, and kept forms that were over 0.04 eV lower with no O–O or metal–metal bond. A wider search can still find lower ones. A sputtered or ALD film isn't made so, and its structure may differ.", "known_errors": "A random sample of defects was repeated, across some tens of amorphous oxides of In or Sn with various other cations. At the same structures, 55 r²SCAN barriers differed in VASP by 0.04 eV (root mean square; 5% of their mean). Against the RPA at the same structures, 227 barriers differed by 14% of their mean in r²SCAN, 8% in HSE06, 7% in DD-PBE0 and 18% in HISS (root mean squares). On average r²SCAN's were 7% lower, and HISS's 7% higher. The following tests are of the same methods in amorphous In–Ga–Zn oxides, and not in this film. At 34 sites r²SCAN's search was repeated with twice the effort and another seed. Of their 50 lowest barriers, 37 stayed within 0.05 eV. The rest moved by a median of 24%, and three several-fold, mostly as the defect began in another form. At the full cutoff and with opposite finite differences, 12 hops' r²SCAN prefactors moved by 0.08 of a decade (root mean square; 20%), but the harmonic approximation itself wasn't tested. Converged again in cells eight times as large, in r²SCAN at the lower cutoff, 61 barriers moved by 0.10 eV (root mean square; 12% of their mean), and most where the defect rearranges the film widely. Nine more had saddles whose filled level lay over r²SCAN's conduction edge or within 0.3 eV of it, and at least four of those ionised. Even with their electrons kept at the defect, the nine fell by 25% on average (17% in HSE06 at those structures), and two by over 75%. ", "lab_check": "Nothing that this method gives for defects in this film has been checked against measurements. Against six measured amorphous oxides with Sn or Mg, HSE06's gaps were on average 31% too narrow, and HISS's and DD-PBE0's 12 and 15% off (root mean squares). What follows is of the same method in oxides of In, Ga and Zn alone. We found no measured barrier or rate that is known to be this defect's, so these values are unchecked. Models of films' anneals and transistors' drift that were built on like calculations have missed their tests against measurements.", "cell": {"atoms": "In36 Mg12 Zn24 O90", "side_Å": 12.83, "film's_density_g/cm³": 5.93}, "site": "cell 6, site 144 (InMg2Zn), an O that was chosen at random, apart from its cell's others", "charges": [{"charge": "+2", "start": {"vacant_O_site_in_the_perfect_film,_which_isn't_the_chosen_one": {"its_metals_(and_how_many_O_each_has)": "Mg at 1.95 Å (4 O), Mg at 2.00 Å (5 O), In at 2.07 Å (5 O), Zn at 2.28 Å (5 O)", "Bader_charge_e": -1.46, "electron's_potential_energy_over_the_mean_at_O_eV": 0.78}}, "search": "20 relaxations at neighbouring places, 81 NEBs and 84 saddles", "hops": [{"hop": "the vacancy moves", "saddles_on_the_way": 1, "film's_change": {"furthest_move": "O by 1.56 Å", "move_over_0.5_Å": "4 O, 1 In and 1 Zn", "bonds_broken": "2 In–O, 1 Mg–O and 4 Zn–O", "bonds_made": "3 In–O and 1 Zn–O"}, "saddle": {"its_unstable_mode_moves_most": "O", "moving_O's_metals": "Mg at 1.89 Å (4 O), Mg at 1.89 Å (4 O), Zn at 1.94 Å (4 O)", "atoms_within_3.5_Å_of_the_moving_O_xyz": "O 0.00 0.00 0.00; Mg 1.01 0.38 -1.55; Mg -0.54 0.11 1.81; Zn -1.29 -1.42 -0.30; In -0.82 2.61 -0.36; O -1.14 1.93 1.75; O -2.20 -1.06 1.50; O 2.82 0.38 -0.81; Zn 2.72 -1.15 0.26; O 0.22 -0.85 -2.85; O 0.56 2.15 -2.15; O -2.67 -1.04 -1.68; O -0.65 -3.21 -0.81", "imaginary_wavenumber_cm⁻¹": 126}, "end": {"metals_about_the_emptied_site": "InMgZn2"}, "end_over_the_start_eV": {"r²SCAN": 0.3, "HSE06": 0.21, "DD-PBE0": 0.2, "HISS": 0.14, "HSE06, relaxed": 0.23}, "barrier_eV": {"r²SCAN": 0.71, "HSE06": 0.68, "DD-PBE0": 0.68, "HISS": 0.68, "HSE06, relaxed": 0.71}, "barrier's_range_across_methods": {"eV": 0.03, "percent_of_their_mean": 5}, "zero-point_change_eV": 0.04, "rates": {"100 °C": {"prefactor_THz": 1.1, "log10_of_the_rate_per_second": {"r²SCAN": 2.5, "HSE06": 2.8, "DD-PBE0": 2.8, "HISS": 2.9, "HSE06, relaxed": 2.5}, "range_in_decades": 0.4}, "250 °C": {"prefactor_THz": 1.5, "log10_of_the_rate_per_second": {"r²SCAN": 5.3, "HSE06": 5.6, "DD-PBE0": 5.6, "HISS": 5.6, "HSE06, relaxed": 5.3}, "range_in_decades": 0.3}, "400 °C": {"prefactor_THz": 1.6, "log10_of_the_rate_per_second": {"r²SCAN": 6.9, "HSE06": 7.1, "DD-PBE0": 7.1, "HISS": 7.1, "HSE06, relaxed": 6.9}, "range_in_decades": 0.2}}}, {"hop": "the vacancy moves", "saddles_on_the_way": 2, "at_the_highest": "a rearrangement on the way", "film's_change": {"furthest_move": "O by 1.57 Å", "move_over_0.5_Å": "11 O, 7 Zn, 3 In and 1 Mg", "bonds_broken": "5 In–O, 2 Mg–O and 8 Zn–O", "bonds_made": "3 In–O, 2 Mg–O and 6 Zn–O"}, "saddle": {"its_unstable_mode_moves_most": "O", "moving_O's_metals": "Zn at 1.92 Å (4 O), Zn at 1.99 Å (5 O), In at 2.15 Å (6 O)", "atoms_within_3.5_Å_of_the_moving_O_xyz": "O 0.00 0.00 0.00; Zn -1.36 -1.34 0.18; Zn -0.27 1.97 -0.16; In 1.48 -1.26 -0.93; In 0.54 1.20 2.43; O 1.54 2.19 0.89; O -0.31 -2.58 -1.14; Zn -0.68 0.49 -2.83; O 1.14 -0.13 -2.80; O -2.87 -0.11 1.00; O -1.14 2.23 1.82; O -0.03 -0.70 3.04; O -2.04 2.21 -1.09; O 3.15 0.09 -0.66; O 2.44 -2.27 0.79; Mg 1.53 -1.82 2.50", "imaginary_wavenumber_cm⁻¹": 62}, "end": {"metals_about_the_emptied_site": "InMg2Zn"}, "end_over_the_start_eV": {"r²SCAN": 0.83, "HSE06": 0.8, "DD-PBE0": 0.81, "HISS": 0.79, "HSE06, relaxed": 0.81}, "barrier_eV": {"r²SCAN": 1.22, "HSE06": 1.18, "DD-PBE0": 1.19, "HISS": 1.19, "HSE06, relaxed": 1.2}, "barrier's_range_across_methods": {"eV": 0.03, "percent_of_their_mean": 3}, "zero-point_change_eV": -0.01, "other_saddles_that_slow_it": [{"over_r²SCAN's_highest_eV": {"r²SCAN": 0.0, "HSE06": 0.11, "DD-PBE0": 0.11, "HISS": 0.23}, "imaginary_wavenumber_cm⁻¹": 101, "zero-point_change_eV": -0.04, "prefactor_THz": {"100 °C": 110.0, "250 °C": 110.0, "400 °C": 110.0}}], "rates": {"100 °C": {"prefactor_THz": 73.0, "log10_of_the_rate_per_second": {"r²SCAN": -2.8, "HSE06": -3.4, "DD-PBE0": -3.6, "HISS": -5.1, "HSE06, relaxed": -3.6}, "range_in_decades": 2.3}, "250 °C": {"prefactor_THz": 84.0, "log10_of_the_rate_per_second": {"r²SCAN": 2.0, "HSE06": 1.6, "DD-PBE0": 1.4, "HISS": 0.4, "HSE06, relaxed": 1.4}, "range_in_decades": 1.6}, "400 °C": {"prefactor_THz": 90.0, "log10_of_the_rate_per_second": {"r²SCAN": 4.6, "HSE06": 4.3, "DD-PBE0": 4.2, "HISS": 3.4, "HSE06, relaxed": 4.2}, "range_in_decades": 1.2}}, "notes": ["Its rates count the other saddle given too, while the barrier and the prefactor beside them are those of r²SCAN's highest alone. A height over it is from single points at both saddles, as the search left them, with spin tested only at a narrow gap. Relaxed HSE06 takes HSE06's."]}], "notes": ["1 of the lowest hops didn't hold at the full cutoff."]}, {"charge": "0", "start": {"vacant_O_site_in_the_perfect_film": {"its_metals_(and_how_many_O_each_has)": "Mg at 1.99 Å (5 O), Zn at 2.00 Å (4 O), Mg at 2.02 Å (5 O), In at 2.06 Å (6 O)", "Bader_charge_e": -1.41, "electron's_potential_energy_over_the_mean_at_O_eV": 0.42}, "trapped_electrons": {"of_the_highest_filled_level": "In with 3 O has 32% (and gains 1.06 e), Mg with 4 O has 6% (and gains 0.02 e)", "closest_of_those_metals": "In–Mg at 3.06 Å, against 3.43 in the perfect film"}}, "search": "12 relaxations at neighbouring places, 12 NEBs and 11 saddles", "ionising": "It can give electrons to the conduction band. In r²SCAN the lowest such way found has its top 0.17 eV over the start. That is only an upper bound, and has no rate, since the band lies well over its true edge at this k-point.", "hops": "None with a converged saddle and its electrons trapped all the way was found within about 3.5 eV, which doesn't show that there is none.", "notes": ["The search went on past any minimum in which its electrons stayed on the same two metals, or in the same lone pair of a Sn, Sb or Ge, and counted that as its own site."]}], "note_on_the_runs": "A run of rough relaxations has up to four, with the time of all and the steps of the longest.", "run_times": ["rough r²SCAN relaxations of a search, in our DFT code, 9 runs (161 atoms): 331 to 1,352 s each on 4 vCPUs (AMD EPYC, AMD EPYC 9755, Intel Xeon).", "rough r²SCAN bands, with their saddles and descents, in our DFT code, 93 runs (161 atoms): 168 to 6,170 s each on 4 vCPUs (AMD EPYC, Intel Xeon).", "r²SCAN saddle search and single point, in our DFT code, 3 runs (161 atoms): 441 to 624 s each on 8 vCPUs (Intel Xeon).", "single points in HSE06, DD-PBE0, HISS, with the search for lower states, in our DFT code, 5 runs (161 atoms): 38 to 68 s each on one H100.", "HSE06 saddle search and single point, in our DFT code, 2 runs (161 atoms): 28 to 38 s each on one H100.", "r²SCAN relaxation and single point, in our DFT code, 3 runs (161 atoms): 261 to 709 s each on 8 vCPUs (AMD EPYC 9755, Intel Xeon).", "HSE06 relaxation and single point, in our DFT code, 3 runs (161 atoms): 21 to 27 s each on one H100.", "the whole cell's rough r²SCAN force constants, by finite differences, in our DFT code, 5 runs (161 atoms): 178 to 237 s each on one H100.", "single points in r²SCAN, HSE06, DD-PBE0, HISS, with the search for lower states, in our DFT code, 2 runs (161 atoms): 41 to 63 s each on one H100."]}